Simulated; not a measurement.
{"material": "Fm-3m BaO(100) on P4₂/mnm SnO₂(100)", "family": "junctions of semiconductors and insulators", "design": {"substrate": "SnO2", "film": "BaO", "fit": 1}, "method": "One abrupt interface between two stoichiometric slabs in vacuum, at 0 K, with the film strained to the substrate. Indices are on the axes of each space group's standard setting. Each crystal was relaxed beforehand in r²SCAN+rVV10 in VASP. The learned potential PET-MAD ranked its faces and endings, and with D3 chose the arrangement, and but for magnetic metals and some other magnets set the film's thinning and inner displacements and each slab's far face, which DFT holds as they are. r²SCAN+rVV10 in our DFT code (PAW, 480 eV, dipole correction) relaxed up to 6 Å on each side of the interface, and the same atoms of each slab alone, for up to three pairs of endings. The values are those of the pair with the highest work of separation less the cost of its two cuts, which is the potential's less what the bare slabs gain in DFT. Band edges are those of the unstrained bulk crystals in HSE06, plus any spin–orbit shift from r²SCAN in VASP, lined up by the atoms' potentials in each slab's middle, and followed to the interface along any field there.", "check_against_measurements": {"summary": "The valence offsets were compared with published measurements on 103 pairs, whatever face was measured, and the conduction offsets on 40, many of them derived from measured gaps. They were 0.91 and 0.93 eV off (root mean square). Half of the valence offsets were within 0.38 eV, but 19 missed by over 1 eV, and the worst by 3.9 eV. Sorted afterwards, those with a face that is said to be made neutral by a partly filled plane, or with a warning of a field, did no better than predicting no change, and those with a gap of over 6 eV were about 1.2 eV off. The work and the dipole are unchecked. About a fifth of the library was added after this comparison: most of its magnets, ordered alloys and semimetals, every crystal of over 24 atoms, and those with Pr, Nd or a noble gas.", "properties": {"valence offset": {"bar": "missed, with a mean error in a change of 0.92 eV, against a bar of 0.35 and 1.76 for predicting no change", "least_change_taken_as_resolved": "0.95 eV"}, "conduction offset": {"bar": "missed, with a mean error in a change of 0.70 eV, against a bar of 0.35 and 1.42 for predicting no change", "least_change_taken_as_resolved": "0.95 eV"}}}, "known_limit": "Our DFT code often warns that a k-mesh, which is shifted off Γ, lacks the crystal's symmetry. For 107 bulk crystals with that warning, the HSE06 gaps were within 0.1 eV of VASP's. Its effect on the slabs is untested.", "warnings": ["Nothing tests how far the two crystals would react in time, or whether this interface could be grown. Other faces, endings or oxygen contents can give very different values."], "caution": "Some of these results are doubtful; see the notes after them.", "substrate": {"formula": "SnO2", "space_group": "P4_2/mnm", "lattice_lengths_A": [4.752, 4.752, 3.205], "face": "(100)", "cells_in_the_ending": 1, "outer_planes_before_relaxing": "O, Sn at 0.9 Å, O at 1.8 Å, O at 2.4 Å", "on_the_relaxed_bare_face": "each element's outermost atom lies at a depth of 0.0 Å for O and 1.0 Å for Sn", "hse06_gap_eV": 2.85, "r2scan_rvv10_gap_without_spin_orbit_coupling_eV": 1.75, "spin_orbit_coupling_included": true, "bare_ionisation_energy_eV": 9.28, "bare_electron_affinity_eV": 6.43}, "film": {"formula": "BaO", "space_group": "Fm-3m", "lattice_lengths_A": [5.516, 5.516, 5.516], "face": "(100)", "cells_in_the_ending": 1, "outer_planes_before_relaxing": "BaO, BaO at 2.8 Å", "on_the_relaxed_bare_face": "each element's outermost atom lies at a depth of 0.0 Å for Ba and 0.1 Å for O", "note": "The lattice lengths are the unstrained crystal's, and the bare levels the strained film's.", "hse06_gap_eV": 3.23, "r2scan_rvv10_gap_without_spin_orbit_coupling_eV": 2.27, "spin_orbit_coupling_included": true, "bare_ionisation_energy_eV": 4.0, "bare_electron_affinity_eV": 0.78}, "fit": "5 cells of BaO(100) on 5 of SnO₂(100), with [001] along [01-1], in 76.1 Å² and 190 atoms; the film is strained by +4.1% and −3.9% in the plane and +0.3% along its normal", "values": {"valence_offset_eV": 2.75, "conduction_offset_eV": 3.12, "work_of_separation_J_per_m2": 0.64, "shortest_distance_across_A": 2.86, "interface_dipole_eV": -2.53, "alignment": "staggered (type II), with the lower conduction edge in SnO₂ and the higher valence edge in BaO"}, "standard_errors": {"valence_offset_eV": 0.2, "conduction_offset_eV": 0.2, "interface_dipole_eV": 0.2}, "definitions": {"valence_offset_eV": "The film's valence edge less the substrate's.", "conduction_offset_eV": "The film's conduction edge less the substrate's.", "work_of_separation_J_per_m2": "The energy to part the interface into two relaxed slabs, with the film still strained.", "shortest_distance_across_A": "The shortest distance between an atom of the substrate and one of the film.", "interface_dipole_eV": "How far joining raises the film's levels against the substrate's, from where a common vacuum level puts them.", "standard_errors": "Rough allowances for tied endings, a field in a slab, charge in r²SCAN's bands or a semimetal's gap on the k-mesh. They aren't statistical, and leave out the method's own error."}, "search": ["the learned potential PET-MAD, with D3's dispersion, relaxed 32 placings, and has a work of separation of 0.82 J/m² for this one", "SnO₂ ends, before relaxing and in one cell of its face, in O, Sn at 0.9 Å, O at 1.8 Å, O at 2.4 Å", "BaO ends, before relaxing and in one cell of its face, in BaO, BaO at 2.8 Å"], "other_endings": [], "bonding": "shortest distance across 2.86 Å (Ba–O, the film's atom first); contacts within 1.17 times their covalent radii and 0.7 Å of both atoms' shortest: Ba–O 7.9 per nm² at 2.86–3.20 Å", "structure": {"cell_A": [[3.205, 4.752, 0.0], [-9.614, 9.504, 0.0], [0.0, 0.0, 51.84]], "symbols": "O Sn O O Sn O O Sn O O Sn O O Sn O O Sn O O Sn O O Sn O O Sn O O Sn O O Sn O O Sn O O Sn O O Sn O O Sn O O Sn O O Sn O O Sn O O Sn O O Sn O O Sn O O Sn O O Sn O O Sn O O Sn O O Sn O O Sn O O Sn O O Sn O O Sn O O Sn O O Sn O O Sn O O Sn O O Sn O O Sn O O Sn O O Sn O O Sn O O Sn O Ba O Ba O Ba O Ba O Ba O Ba O Ba O Ba O Ba O Ba O Ba O Ba O Ba O Ba O Ba O Ba O Ba O Ba O Ba O Ba O Ba O Ba O Ba O Ba O Ba O Ba O Ba O Ba O Ba O Ba O Ba O Ba O Ba O Ba O Ba O", "substrate_atoms": 120, "positions_from_the_learned_potential_A": [[-6.41, 11.23, 6.81], [-4.81, 11.83, 7.84], [-6.41, 12.93, 8.7], [-4.81, 10.48, 9.36], [-6.41, 9.51, 10.24], [-8.01, 8.57, 11.15], [-6.41, 10.95, 11.7], [-4.81, 11.88, 12.61], [-6.41, 12.8, 13.54], [-4.81, 10.43, 14.07], [-6.41, 9.5, 14.99], [-8.01, 8.58, 15.91], [-6.41, 10.96, 16.44], [-4.81, 11.88, 17.37], [-6.41, 12.8, 18.29], [-4.81, 10.43, 18.82], [-6.41, 9.5, 19.74], [-8.01, 8.61, 20.7], [-6.41, 10.95, 21.22], [-4.8, 11.88, 22.08], [-6.41, 12.8, 23.04], [-4.81, 10.53, 23.63], [-6.43, 9.48, 24.47], [-8.02, 8.96, 25.62], [-3.21, 6.48, 6.81], [-1.6, 7.07, 7.84], [-3.2, 8.18, 8.7], [-1.6, 5.72, 9.36], [-3.21, 4.76, 10.24], [-1.6, 8.57, 11.15], [-3.2, 6.2, 11.7], [-1.6, 7.13, 12.61], [-3.2, 8.05, 13.54], [-1.6, 5.68, 14.07], [-3.2, 4.75, 14.99], [-1.6, 8.58, 15.91], [-3.2, 6.2, 16.44], [-1.6, 7.13, 17.37], [-3.2, 8.05, 18.29], [-1.6, 5.68, 18.82], [-3.2, 4.75, 19.74], [-1.6, 8.6, 20.72], [-3.2, 6.19, 21.25], [-1.6, 7.13, 22.13], [-3.21, 8.04, 23.12], [-1.6, 5.79, 23.7], [-3.2, 4.71, 24.55], [-1.62, 9.05, 25.72], [-6.41, 6.48, 6.81], [-4.81, 7.07, 7.84], [-6.41, 8.18, 8.7], [-4.81, 5.72, 9.36], [-3.21, 9.51, 10.24], [-4.81, 8.57, 11.15], [-3.2, 10.95, 11.7], [-4.81, 7.13, 12.61], [-6.41, 8.05, 13.54], [-4.81, 5.68, 14.07], [-3.2, 9.5, 14.99], [-4.81, 8.58, 15.91], [-3.2, 10.96, 16.44], [-4.81, 7.13, 17.37], [-6.41, 8.05, 18.29], [-4.81, 5.68, 18.82], [-3.2, 9.5, 19.74], [-4.8, 8.61, 20.72], [-3.2, 10.95, 21.23], [-4.8, 7.13, 22.11], [-6.41, 8.04, 23.08], [-4.81, 5.77, 23.66], [-3.22, 9.48, 24.52], [-4.85, 9.03, 25.66], [-0.0, 1.73, 6.81], [-8.01, 11.83, 7.84], [0.0, 3.43, 8.7], [-8.01, 10.48, 9.36], [-0.0, 0.01, 10.24], [1.6, 3.82, 11.15], [0.0, 1.45, 11.7], [1.6, 2.38, 12.61], [-0.0, 3.3, 13.54], [-8.01, 10.43, 14.07], [0.0, 0.0, 14.99], [1.6, 3.83, 15.91], [0.0, 1.45, 16.44], [1.6, 2.38, 17.37], [-0.0, 3.3, 18.29], [-8.01, 10.43, 18.82], [0.0, 0.0, 19.74], [1.6, 3.86, 20.7], [-0.01, 1.44, 21.24], [1.6, 2.38, 22.08], [0.0, 3.31, 23.06], [-8.01, 10.55, 23.63], [-6.4, 14.21, 24.46], [1.64, 4.13, 25.6], [-0.0, 6.48, 6.81], [-1.6, 2.32, 7.84], [-3.2, 3.43, 8.7], [1.6, 5.72, 9.36], [-0.0, 4.76, 10.24], [-1.6, 3.82, 11.15], [0.0, 6.2, 11.7], [-1.6, 2.38, 12.61], [-3.2, 3.3, 13.54], [1.6, 5.68, 14.07], [0.0, 4.75, 14.99], [-1.6, 3.83, 15.91], [-0.0, 6.2, 16.44], [-1.6, 2.38, 17.37], [-3.2, 3.3, 18.29], [1.6, 5.68, 18.82], [0.0, 4.75, 19.74], [-1.61, 3.86, 20.71], [-0.01, 6.19, 21.26], [-1.61, 2.39, 22.11], [-3.21, 3.3, 23.11], [1.61, 5.81, 23.68], [0.02, 4.7, 24.5], [-1.56, 4.18, 25.66], [-5.24, 5.89, 45.03], [-4.29, 12.05, 44.89], [-4.28, 12.08, 42.3], [-5.25, 5.88, 42.37], [-5.24, 5.89, 39.52], [-4.28, 12.07, 39.52], [-4.28, 12.07, 36.75], [-5.24, 5.89, 36.75], [-5.24, 5.89, 33.98], [-4.28, 12.07, 33.98], [-4.28, 12.09, 31.19], [-5.26, 5.87, 31.28], [-5.84, 9.68, 28.37], [-4.44, 11.77, 28.66], [-5.88, 9.69, 45.03], [-8.13, 11.1, 44.89], [-8.12, 11.13, 42.3], [-5.89, 9.68, 42.37], [-5.88, 9.69, 39.52], [-8.13, 11.12, 39.52], [-8.13, 11.12, 36.75], [-5.88, 9.69, 36.75], [-5.88, 9.69, 33.98], [-8.13, 11.12, 33.98], [-8.12, 11.15, 31.14], [-5.91, 9.67, 31.28], [-6.46, 13.53, 28.28], [-8.29, 10.91, 28.6], [-0.76, 3.04, 45.03], [-3.01, 4.45, 44.89], [-3.0, 4.47, 42.3], [-0.77, 3.03, 42.37], [-0.76, 3.04, 39.52], [-3.0, 4.46, 39.52], [-3.0, 4.46, 36.75], [-0.76, 3.04, 36.75], [-0.76, 3.04, 33.98], [-3.0, 4.46, 33.98], [-2.94, 4.51, 31.2], [-0.75, 3.05, 31.31], [-1.35, 6.95, 28.38], [-3.11, 4.27, 28.7], [-6.53, 13.49, 45.03], [0.84, 5.4, 44.89], [0.85, 5.42, 42.3], [-6.54, 13.48, 42.37], [-6.52, 13.49, 39.52], [0.85, 5.41, 39.52], [0.85, 5.41, 36.75], [-6.52, 13.49, 36.75], [-6.52, 13.49, 33.98], [0.85, 5.41, 33.98], [0.89, 5.46, 31.16], [-6.53, 13.49, 31.27], [-0.7, 3.15, 28.25], [0.68, 5.26, 28.64], [-1.4, 6.84, 45.03], [-3.65, 8.25, 44.89], [-3.64, 8.28, 42.3], [-1.41, 6.83, 42.37], [-1.4, 6.84, 39.52], [-3.64, 8.27, 39.52], [-3.64, 8.27, 36.75], [-1.4, 6.84, 36.75], [-1.4, 6.84, 33.98], [-3.64, 8.27, 33.98], [-3.62, 8.3, 31.21], [-1.39, 6.86, 31.28], [-5.18, 5.92, 28.4], [-3.77, 7.99, 28.71]], "relaxed_positions_A": [[-6.41, 11.23, 6.81], [-4.81, 11.83, 7.84], [-6.41, 12.93, 8.7], [-4.81, 10.48, 9.36], [-6.41, 9.51, 10.24], [-8.01, 8.57, 11.15], [-6.41, 10.95, 11.7], [-4.81, 11.88, 12.61], [-6.41, 12.8, 13.54], [-4.81, 10.43, 14.07], [-6.41, 9.5, 14.99], [-8.01, 8.58, 15.91], [-6.41, 10.96, 16.44], [-4.81, 11.88, 17.37], [-6.41, 12.8, 18.29], [-4.81, 10.43, 18.82], [-6.41, 9.5, 19.74], [-8.01, 8.58, 20.67], [-6.41, 10.94, 21.21], [-4.8, 11.87, 22.1], [-6.4, 12.83, 23.01], [-4.82, 10.53, 23.64], [-6.43, 9.47, 24.47], [-8.03, 8.92, 25.61], [-3.21, 6.48, 6.81], [-1.6, 7.07, 7.84], [-3.2, 8.18, 8.7], [-1.6, 5.72, 9.36], [-3.21, 4.76, 10.24], [-1.6, 8.57, 11.15], [-3.2, 6.2, 11.7], [-1.6, 7.13, 12.61], [-3.2, 8.05, 13.54], [-1.6, 5.68, 14.07], [-3.2, 4.75, 14.99], [-1.6, 8.58, 15.91], [-3.2, 6.2, 16.44], [-1.6, 7.13, 17.37], [-3.2, 8.05, 18.29], [-1.6, 5.68, 18.82], [-3.2, 4.75, 19.74], [-1.6, 8.59, 20.69], [-3.2, 6.19, 21.24], [-1.6, 7.13, 22.15], [-3.21, 8.06, 23.09], [-1.59, 5.81, 23.73], [-3.2, 4.7, 24.58], [-1.63, 8.95, 25.72], [-6.41, 6.48, 6.81], [-4.81, 7.07, 7.84], [-6.41, 8.18, 8.7], [-4.81, 5.72, 9.36], [-3.21, 9.51, 10.24], [-4.81, 8.57, 11.15], [-3.2, 10.95, 11.7], [-4.81, 7.13, 12.61], [-6.41, 8.05, 13.54], [-4.81, 5.68, 14.07], [-3.2, 9.5, 14.99], [-4.81, 8.58, 15.91], [-3.2, 10.96, 16.44], [-4.81, 7.13, 17.37], [-6.41, 8.05, 18.29], [-4.81, 5.68, 18.82], [-3.2, 9.5, 19.74], [-4.81, 8.58, 20.69], [-3.2, 10.94, 21.22], [-4.8, 7.11, 22.13], [-6.42, 8.06, 23.04], [-4.81, 5.78, 23.7], [-3.23, 9.46, 24.54], [-4.87, 8.95, 25.65], [-0.0, 1.73, 6.81], [-8.01, 11.83, 7.84], [0.0, 3.43, 8.7], [-8.01, 10.48, 9.36], [-0.0, 0.01, 10.24], [1.6, 3.82, 11.15], [0.0, 1.45, 11.7], [1.6, 2.38, 12.61], [0.0, 3.3, 13.54], [-8.01, 10.43, 14.07], [0.0, 0.0, 14.99], [1.6, 3.83, 15.91], [0.0, 1.45, 16.44], [1.6, 2.38, 17.37], [0.0, 3.3, 18.29], [-8.01, 10.43, 18.82], [0.0, 0.0, 19.74], [1.6, 3.84, 20.67], [-0.01, 1.44, 21.22], [1.6, 2.39, 22.09], [0.01, 3.34, 23.04], [-8.01, 10.55, 23.63], [-6.4, 14.22, 24.46], [1.66, 4.07, 25.58], [-0.0, 6.48, 6.81], [-1.6, 2.32, 7.84], [-3.2, 3.43, 8.7], [1.6, 5.72, 9.36], [-0.0, 4.76, 10.24], [-1.6, 3.82, 11.15], [0.0, 6.2, 11.7], [-1.6, 2.38, 12.61], [-3.2, 3.3, 13.54], [1.6, 5.68, 14.07], [0.0, 4.75, 14.99], [-1.6, 3.83, 15.91], [0.0, 6.2, 16.44], [-1.6, 2.38, 17.37], [-3.2, 3.3, 18.29], [1.6, 5.68, 18.82], [0.0, 4.75, 19.74], [-1.6, 3.84, 20.68], [0.0, 6.19, 21.24], [-1.61, 2.39, 22.13], [-3.2, 3.33, 23.09], [1.61, 5.82, 23.7], [0.03, 4.7, 24.54], [-1.55, 4.11, 25.65], [-5.25, 5.87, 44.94], [-4.3, 12.04, 44.8], [-4.28, 12.06, 42.21], [-5.26, 5.87, 42.27], [-5.25, 5.88, 39.43], [-4.29, 12.05, 39.43], [-4.29, 12.05, 36.66], [-5.25, 5.88, 36.66], [-5.25, 5.88, 33.89], [-4.29, 12.05, 33.89], [-4.29, 12.07, 31.09], [-5.27, 5.86, 31.13], [-5.86, 9.66, 28.28], [-4.42, 11.8, 28.56], [-5.89, 9.68, 44.94], [-8.14, 11.09, 44.8], [-8.13, 11.11, 42.21], [-5.9, 9.67, 42.27], [-5.89, 9.68, 39.43], [-8.13, 11.1, 39.43], [-8.13, 11.1, 36.66], [-5.89, 9.68, 36.66], [-5.89, 9.68, 33.89], [-8.13, 11.1, 33.89], [-8.13, 11.13, 31.06], [-5.92, 9.64, 31.13], [-6.49, 13.5, 28.17], [-8.26, 10.95, 28.53], [-0.76, 3.02, 44.94], [-3.01, 4.43, 44.8], [-3.0, 4.46, 42.21], [-0.77, 3.02, 42.27], [-0.76, 3.03, 39.43], [-3.01, 4.45, 39.43], [-3.01, 4.45, 36.66], [-0.76, 3.03, 36.66], [-0.76, 3.03, 33.89], [-3.01, 4.45, 33.89], [-2.97, 4.49, 31.09], [-0.75, 3.04, 31.13], [-1.37, 6.95, 28.2], [-3.11, 4.32, 28.58], [-6.53, 13.48, 44.94], [0.83, 5.38, 44.8], [0.84, 5.41, 42.21], [-6.54, 13.47, 42.27], [-6.53, 13.48, 39.43], [0.84, 5.4, 39.43], [0.84, 5.4, 36.66], [-6.53, 13.48, 36.66], [-6.53, 13.48, 33.89], [0.84, 5.4, 33.89], [0.86, 5.45, 31.05], [-6.55, 13.47, 31.12], [-0.73, 3.12, 28.2], [0.72, 5.34, 28.51], [-1.4, 6.82, 44.94], [-3.65, 8.24, 44.8], [-3.64, 8.26, 42.21], [-1.41, 6.82, 42.27], [-1.4, 6.83, 39.43], [-3.65, 8.25, 39.43], [-3.65, 8.25, 36.66], [-1.4, 6.83, 36.66], [-1.4, 6.83, 33.89], [-3.65, 8.25, 33.89], [-3.62, 8.28, 31.11], [-1.39, 6.84, 31.13], [-5.21, 5.91, 28.29], [-3.74, 8.02, 28.61]], "largest_force_eV_per_A": 0.026}, "notes_on_the_results": {"warnings": ["The slab of SnO₂ carries a field, by which its levels are put 0.22 eV lower at the interface than in its middle. The values are less sure for that.", "The slab of BaO carries a field, by which its levels are put 0.22 eV higher at the interface than in its middle. The values are less sure for that.", "In r²SCAN's narrower gaps the two crystals' bands overlap, so charge that passes between them may make the offsets too small."]}, "run_times": ["structure search with the learned potential PET-MAD and D3 (190 atoms): 286 s on 16 vCPUs (AMD EPYC).", "r²SCAN+rVV10 potentials and edges of a bulk crystal in our DFT code, 2 runs (2 to 6 atoms): 4 to 6 s each on 16 vCPUs (AMD EPYC, Intel Xeon).", "HSE06 band edges of a bulk crystal in our DFT code, 2 runs (2 to 6 atoms): 5 s each on 16 vCPUs (AMD EPYC).", "r²SCAN+rVV10 relaxation of a slab in our DFT code, 3 runs (70 to 190 atoms): 87 to 651 s each on 16 vCPUs (AMD EPYC, Intel Xeon).", "r²SCAN+rVV10 single point of a slab in our DFT code, 3 runs (70 to 190 atoms): 35 to 186 s each on 16 vCPUs (AMD EPYC)."]}